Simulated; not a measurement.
{"material": "P-3m1 Ta₂C(10-10) on P2₁3 RuSi(100)", "family": "metals on semiconductors and insulators", "design": {"substrate": "RuSi", "film": "Ta2C", "fit": 1}, "method": "One abrupt interface between two stoichiometric slabs in vacuum, at 0 K, with the film strained to the substrate. Indices are on the axes of each space group's standard setting. Each crystal was relaxed beforehand in r²SCAN+rVV10 in VASP. The learned potential PET-MAD ranked its faces and endings, and with D3 chose the arrangement, and but for magnetic metals and some other magnets set the film's thinning and inner displacements and each slab's far face, which DFT holds as they are. r²SCAN+rVV10 in our DFT code (PAW, 480 eV, dipole correction) relaxed up to 6 Å on each side of the interface, and the same atoms of each slab alone, for up to three pairs of endings. The values are those of the pair with the highest work of separation less the cost of its two cuts, which is the potential's less what the bare slabs gain in DFT. Band edges are those of the unstrained bulk crystals in HSE06, plus any spin–orbit shift from r²SCAN in VASP, lined up by the atoms' potentials in each slab's middle, and followed to the interface along any field there.", "check_against_measurements": {"summary": "The barriers were compared with published measurements on 249 pairs, whatever face was measured and with a pair's two barriers related by its measured gap, and were 0.45 eV off for electrons and 0.53 for holes (root mean square), with the largest misses on wide gaps. Their differences between two substrates under one metal beat predicting none, though for electrons only narrowly without the gaps of over 5 eV, but those between two metals on one substrate didn't: they were 0.44 eV off against 0.38, though 70% of those measured at 0.2 eV or more had the right sign. The works were compared with those of 62 pairs, mostly from liquid drops on ceramics or glass and then raised by 28% (the median by which the solid metals' calculated surface energies exceed their liquids' measured surface tensions), and were 0.76 J/m² too high on average, most of all on nitrides, SiC and diamond, and their differences were worse than predicting none (1.04 against 0.54 J/m²). The dipole is unchecked. Where two metals' barriers were calculated to differ by 0.65 eV or more, the measured difference was typically a third of that, so a ranking of metals is the calculation's, and may not hold in real contacts. The 25 electron barriers that were calculated at 0.6 eV or less, with 1.5 eV or more for holes, were 0.5 eV too low on average. About a fifth of the library was added after this comparison: most of its magnets, ordered alloys and semimetals, every crystal of over 24 atoms, and those with Pr, Nd or a noble gas. Eleven electron barriers with those metals, seven of them Cr's, were then 0.77 eV off, or 0.43 without Cr on BN, which was 2.2 eV too low. Three more were stopped unfinished.", "properties": {"electron barrier": {"bar": "missed, with an error in a change of substrate of 0.63 eV, against a bar of 0.40 and 1.31 for predicting no change", "least_change_taken_as_resolved": "0.65 eV"}, "hole barrier": {"bar": "missed, with an error in a change of substrate of 0.80 eV, against a bar of 0.40 and 1.71 for predicting no change", "least_change_taken_as_resolved": "0.8 eV"}}, "failed": {"a barrier's change between two metals on one substrate": "an error of 0.44 eV, against a bar of 0.40 and 0.38 for predicting no change", "work of separation": "an error in a change of 1.04 J/m², against a bar of 0.45 and 0.54 for predicting no change"}}, "known_limit": "Against measurements of liquid metals on crystals with a gap, this method's works of separation did worse than predicting no change. They are those of ideal, clean faces, and can be many times the measured ones, above all on diamond, SiC and nitrides.", "warnings": ["Nothing tests how far the two crystals would react in time, or whether this interface could be grown. Other faces, endings or oxygen contents can give very different values."], "caution": "Some of these results are doubtful; see the notes after them.", "substrate": {"formula": "RuSi", "space_group": "P2_13", "lattice_lengths_A": [4.701, 4.701, 4.701], "face": "(100)", "cells_in_the_ending": 1, "outer_planes_before_relaxing": "RuSi, RuSi at 1.1 Å, RuSi at 2.4 Å", "on_the_relaxed_bare_face": "each element's outermost atom lies at a depth of 0.0 Å for Ru and 0.0 Å for Si", "hse06_gap_eV": 0.7, "r2scan_rvv10_gap_without_spin_orbit_coupling_eV": 0.3, "spin_orbit_coupling_included": true, "bare_ionisation_energy_eV": 4.97, "bare_electron_affinity_eV": 4.27}, "film": {"formula": "Ta2C", "space_group": "P-3m1", "lattice_lengths_A": [3.103, 3.103, 4.935], "face": "(10-10)", "cells_in_the_ending": 1, "outer_planes_before_relaxing": "Ta, Ta at 0.9 Å, C at 1.8 Å, Ta at 2.7 Å", "on_the_relaxed_bare_face": "each element's outermost atom lies at a depth of 0.0 Å for Ta and 1.7 Å for C", "note": "The lattice lengths are the unstrained crystal's, and the bare levels the strained film's.", "bare_work_function_eV": 4.19}, "fit": "3 cells of Ta₂C(10-10) on 2 of RuSi(100), with [0001] along [010], in 44.2 Å² and 125 atoms; the film is strained by +1.0% and −4.7% in the plane and +1.3% along its normal", "values": {"electron_barrier_eV": 0.43, "hole_barrier_eV": 0.27, "work_of_separation_J_per_m2": 4.77, "shortest_distance_across_A": 2.44, "interface_dipole_eV": -0.5}, "standard_errors": {}, "definitions": {"electron_barrier_eV": "The substrate's conduction edge less the Fermi level.", "hole_barrier_eV": "The Fermi level less the substrate's valence edge.", "work_of_separation_J_per_m2": "The energy to part the interface into two relaxed slabs, with the film still strained.", "shortest_distance_across_A": "The shortest distance between an atom of the substrate and one of the film.", "interface_dipole_eV": "How far joining raises the film's levels against the substrate's, from where a common vacuum level puts them."}, "search": ["the learned potential PET-MAD, with D3's dispersion, relaxed 48 placings of 3 pairs of endings, and has a work of separation of 5.20 J/m² for this one", "RuSi ends, before relaxing and in one cell of its face, in RuSi, RuSi at 1.1 Å, RuSi at 2.4 Å", "Ta₂C ends, before relaxing and in one cell of its face, in Ta, Ta at 0.9 Å, C at 1.8 Å, Ta at 2.7 Å"], "other_endings": ["in the same DFT with Ta₂C ending in C, Ta at 0.9 Å, Ta at 1.8 Å, C at 2.7 Å, which ranks 0.29 J/m² behind: electron barrier 0.44 eV, hole barrier 0.26 eV, dipole +0.47 eV and work of separation 4.50 J/m², with a bare work function of 5.18 eV for Ta₂C and C–Si nearest across (its joined cell's furthest atom, of Si, moved 0.64 Å; less sure, for charge in r²SCAN's own bands and states deep in a bare slab's gap)", "in the same DFT with Ta₂C ending in Ta, C at 0.9 Å, Ta at 1.8 Å, Ta at 2.7 Å, which ranks 0.43 J/m² behind: electron barrier 0.42 eV, hole barrier 0.27 eV, dipole −0.89 eV and work of separation 4.14 J/m², with a bare work function of 3.81 eV for Ta₂C and C–Ru nearest across (its joined cell's furthest atom, of Si, moved 0.50 Å; less sure, for states deep in a bare slab's gap)"], "bonding": "shortest distance across 2.44 Å (Ta–Ru, the film's atom first); contacts within 1.17 times their covalent radii and 0.7 Å of both atoms' shortest: Ta–Ru 20.4 per nm² at 2.44–3.19 Å, Ta–Si 20.4 per nm² at 2.54–3.04 Å", "structure": {"cell_A": [[4.701, 0.0, 0.0], [0.0, 9.402, 0.0], [0.0, 0.0, 50.4]], "symbols": "Ru Si Si Ru Ru Si Si Ru Ru Si Si Ru Ru Si Si Ru Ru Si Si Ru Ru Si Si Ru Ru Si Si Ru Ru Si Si Ru Ru Si Si Ru Ru Si Si Ru Ru Si Si Ru Ru Si Si Ru Ru Si Si Ru Ru Si Si Ru Ru Si Si Ru Ru Si Si Ru Ru Si Si Ru Ru Si Si Ru Ru Si Si Ru Ru Si Si Ru C Ta Ta C Ta Ta C Ta Ta C Ta Ta C Ta Ta C Ta Ta C Ta Ta C Ta Ta C Ta Ta C Ta Ta C Ta Ta C Ta Ta C Ta Ta C Ta Ta C Ta Ta", "substrate_atoms": 80, "positions_from_the_learned_potential_A": [[0.49, 2.01, 7.23], [2.88, 2.8, 7.26], [0.42, 4.34, 7.96], [2.85, 0.48, 8.12], [1.84, 2.91, 9.45], [4.28, 1.94, 9.45], [1.95, 0.43, 10.33], [4.15, 4.15, 10.47], [0.55, 1.79, 11.69], [2.77, 2.77, 11.84], [0.41, 4.29, 12.66], [2.92, 0.56, 12.81], [1.79, 2.92, 14.03], [4.29, 1.94, 14.18], [1.94, 0.41, 15.01], [4.14, 4.14, 15.16], [0.56, 1.79, 16.38], [2.76, 2.76, 16.54], [0.41, 4.29, 17.36], [2.92, 0.56, 17.51], [1.79, 2.92, 18.73], [4.29, 1.94, 18.89], [1.94, 0.41, 19.71], [4.14, 4.14, 19.86], [0.56, 1.79, 21.08], [2.76, 2.76, 21.24], [0.41, 4.29, 22.06], [2.92, 0.56, 22.21], [1.79, 2.92, 23.43], [4.29, 1.94, 23.59], [1.93, 0.41, 24.39], [4.13, 4.15, 24.54], [0.55, 1.79, 25.77], [2.77, 2.74, 25.88], [0.41, 4.28, 26.69], [2.88, 0.49, 26.81], [1.83, 2.86, 28.08], [4.31, 1.93, 28.18], [1.83, 0.57, 28.99], [4.07, 4.19, 29.06], [0.49, 6.71, 7.23], [2.88, 7.5, 7.26], [0.42, 9.04, 7.96], [2.85, 5.18, 8.12], [1.84, 7.62, 9.45], [4.28, 6.64, 9.45], [1.95, 5.13, 10.33], [4.15, 8.85, 10.47], [0.55, 6.49, 11.69], [2.77, 7.47, 11.84], [0.41, 8.99, 12.66], [2.92, 5.27, 12.81], [1.79, 7.62, 14.03], [4.29, 6.64, 14.18], [1.94, 5.11, 15.01], [4.14, 8.84, 15.16], [0.56, 6.49, 16.38], [2.76, 7.46, 16.54], [0.41, 8.99, 17.36], [2.92, 5.27, 17.51], [1.79, 7.62, 18.73], [4.29, 6.64, 18.89], [1.94, 5.11, 19.71], [4.14, 8.84, 19.86], [0.56, 6.49, 21.08], [2.76, 7.46, 21.24], [0.41, 8.99, 22.06], [2.92, 5.27, 22.21], [1.79, 7.62, 23.43], [4.29, 6.64, 23.59], [1.93, 5.13, 24.41], [4.15, 8.83, 24.54], [0.58, 6.52, 25.81], [2.76, 7.51, 25.98], [0.5, 8.92, 26.7], [2.89, 5.31, 26.87], [1.81, 7.48, 28.36], [4.18, 6.67, 28.53], [1.56, 5.13, 28.91], [4.32, 9.11, 29.04], [4.49, 8.48, 43.17], [0.87, 0.65, 42.48], [3.24, 8.48, 41.54], [4.43, 6.92, 40.65], [0.93, 8.49, 39.7], [3.24, 6.92, 38.81], [4.44, 8.49, 37.9], [0.94, 0.66, 37.0], [3.23, 8.48, 36.09], [4.45, 6.91, 35.19], [0.92, 8.49, 34.22], [3.21, 6.91, 33.46], [4.36, 8.48, 32.51], [0.76, 0.66, 31.52], [2.95, 8.45, 30.95], [4.49, 2.22, 43.17], [0.87, 3.78, 42.48], [3.24, 2.22, 41.54], [4.43, 0.65, 40.65], [0.93, 2.22, 39.7], [3.24, 0.65, 38.81], [4.44, 2.22, 37.9], [0.94, 3.8, 37.0], [3.23, 2.21, 36.09], [4.43, 0.64, 35.18], [0.89, 2.22, 34.23], [3.17, 0.67, 33.41], [4.35, 2.24, 32.43], [0.81, 3.78, 31.4], [3.08, 2.19, 30.7], [4.49, 5.35, 43.17], [0.87, 6.92, 42.48], [3.24, 5.35, 41.54], [4.43, 3.79, 40.65], [0.93, 5.35, 39.7], [3.24, 3.78, 38.81], [4.44, 5.35, 37.9], [0.94, 6.93, 37.0], [3.23, 5.34, 36.09], [4.44, 3.79, 35.18], [0.93, 5.35, 34.22], [3.19, 3.77, 33.39], [4.41, 5.34, 32.5], [0.64, 6.94, 31.23], [3.03, 5.45, 30.95]], "relaxed_positions_A": [[0.49, 2.01, 7.23], [2.88, 2.8, 7.26], [0.42, 4.34, 7.96], [2.85, 0.48, 8.12], [1.84, 2.91, 9.45], [4.28, 1.94, 9.45], [1.95, 0.43, 10.33], [4.15, 4.15, 10.47], [0.55, 1.79, 11.69], [2.77, 2.77, 11.84], [0.41, 4.29, 12.66], [2.92, 0.56, 12.81], [1.79, 2.92, 14.03], [4.29, 1.94, 14.18], [1.94, 0.41, 15.01], [4.14, 4.14, 15.16], [0.56, 1.79, 16.38], [2.76, 2.76, 16.54], [0.41, 4.29, 17.36], [2.92, 0.56, 17.51], [1.79, 2.92, 18.73], [4.29, 1.94, 18.89], [1.94, 0.41, 19.71], [4.14, 4.14, 19.86], [0.56, 1.79, 21.08], [2.76, 2.76, 21.24], [0.41, 4.29, 22.06], [2.92, 0.56, 22.21], [1.79, 2.92, 23.43], [4.29, 1.94, 23.59], [1.94, 0.4, 24.41], [4.14, 4.14, 24.56], [0.56, 1.77, 25.76], [2.77, 2.75, 25.91], [0.42, 4.3, 26.72], [2.92, 0.52, 26.85], [1.8, 2.87, 28.08], [4.32, 1.91, 28.27], [1.83, 0.57, 29.05], [4.03, 4.17, 29.13], [0.49, 6.71, 7.23], [2.88, 7.5, 7.26], [0.42, 9.04, 7.96], [2.85, 5.18, 8.12], [1.84, 7.62, 9.45], [4.28, 6.64, 9.45], [1.95, 5.13, 10.33], [4.15, 8.85, 10.47], [0.55, 6.49, 11.69], [2.77, 7.47, 11.84], [0.41, 8.99, 12.66], [2.92, 5.27, 12.81], [1.79, 7.62, 14.03], [4.29, 6.64, 14.18], [1.94, 5.11, 15.01], [4.14, 8.84, 15.16], [0.56, 6.49, 16.38], [2.76, 7.46, 16.54], [0.41, 8.99, 17.36], [2.92, 5.27, 17.51], [1.79, 7.62, 18.73], [4.29, 6.64, 18.89], [1.94, 5.11, 19.71], [4.14, 8.84, 19.86], [0.56, 6.49, 21.08], [2.76, 7.46, 21.24], [0.41, 8.99, 22.06], [2.92, 5.27, 22.21], [1.79, 7.62, 23.43], [4.29, 6.64, 23.59], [1.93, 5.13, 24.42], [4.14, 8.83, 24.54], [0.56, 6.51, 25.79], [2.76, 7.5, 26.0], [0.48, 8.92, 26.72], [2.9, 5.3, 26.87], [1.79, 7.52, 28.3], [4.17, 6.67, 28.5], [1.55, 5.13, 28.96], [4.31, 9.06, 29.13], [4.48, 8.49, 43.23], [0.86, 0.66, 42.55], [3.23, 8.49, 41.61], [4.43, 6.93, 40.72], [0.92, 8.5, 39.76], [3.23, 6.93, 38.87], [4.43, 8.5, 37.97], [0.93, 0.67, 37.06], [3.23, 8.49, 36.15], [4.45, 6.92, 35.27], [0.91, 8.48, 34.28], [3.22, 6.92, 33.52], [4.35, 8.49, 32.57], [0.76, 0.65, 31.61], [2.9, 8.44, 31.01], [4.48, 2.23, 43.23], [0.86, 3.79, 42.55], [3.23, 2.23, 41.61], [4.43, 0.66, 40.72], [0.92, 2.23, 39.76], [3.23, 0.66, 38.87], [4.43, 2.23, 37.97], [0.93, 3.81, 37.06], [3.23, 2.22, 36.15], [4.43, 0.65, 35.26], [0.9, 2.24, 34.31], [3.18, 0.68, 33.48], [4.36, 2.23, 32.52], [0.8, 3.78, 31.5], [3.07, 2.22, 30.78], [4.48, 5.36, 43.23], [0.86, 6.93, 42.55], [3.23, 5.36, 41.61], [4.43, 3.8, 40.72], [0.92, 5.36, 39.76], [3.23, 3.79, 38.87], [4.43, 5.36, 37.97], [0.93, 6.94, 37.06], [3.23, 5.35, 36.15], [4.43, 3.8, 35.25], [0.93, 5.37, 34.28], [3.2, 3.78, 33.46], [4.42, 5.36, 32.56], [0.59, 6.94, 31.2], [3.0, 5.44, 31.01]], "largest_force_eV_per_A": 0.054}, "notes_on_the_results": {"warnings": ["Alone, the slab of RuSi has states deep in its gap, as a face that isn't fully reconstructed does. Its bare levels, the dipole and the work may therefore be far from a real surface's, and so may the line-up where the crystals hardly bond."]}, "run_times": ["structure search with the learned potential PET-MAD and D3 (125 atoms): 225 s on 16 vCPUs (AMD EPYC).", "r²SCAN+rVV10 potentials and edges of a bulk crystal in our DFT code (8 atoms): 6 s on 16 vCPUs (AMD EPYC).", "HSE06 band edges of a bulk crystal in our DFT code (8 atoms): 9 s on 16 vCPUs (AMD EPYC).", "r²SCAN+rVV10 relaxation of a slab in our DFT code, 7 runs (45 to 125 atoms): 69 to 971 s each on 16 vCPUs (Intel Xeon).", "r²SCAN+rVV10 single point of a slab in our DFT code, 7 runs (45 to 125 atoms): 48 to 556 s each on 16 vCPUs (Intel Xeon)."]}